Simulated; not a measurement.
{"material": "Pnma Ca₂Si(011) on Cmcm Gd₃NbO₇(100)", "family": "junctions of semiconductors and insulators", "design": {"substrate": "Gd3NbO7", "film": "Ca2Si", "fit": 1}, "method": "One abrupt interface between two stoichiometric slabs in vacuum, at 0 K, with the film strained to the substrate. Indices are on the axes of each space group's standard setting. Each crystal was relaxed beforehand in r²SCAN+rVV10 in VASP. The learned potential PET-MAD ranked its faces and endings, and with D3 chose the arrangement, and but for magnetic metals and some other magnets set the film's thinning and inner displacements and each slab's far face, which DFT holds as they are. r²SCAN+rVV10 in our DFT code (PAW, 480 eV, dipole correction) relaxed up to 6 Å on each side of the interface, and the same atoms of each slab alone, for up to three pairs of endings. The values are those of the pair with the highest work of separation less the cost of its two cuts, which is the potential's less what the bare slabs gain in DFT. Band edges are those of the unstrained bulk crystals in HSE06, plus any spin–orbit shift from r²SCAN in VASP, lined up by the atoms' potentials in each slab's middle, and followed to the interface along any field there.", "check_against_measurements": {"summary": "The valence offsets were compared with published measurements on 103 pairs, whatever face was measured, and the conduction offsets on 40, many of them derived from measured gaps. They were 0.91 and 0.93 eV off (root mean square). Half of the valence offsets were within 0.38 eV, but 19 missed by over 1 eV, and the worst by 3.9 eV. Sorted afterwards, those with a face that is said to be made neutral by a partly filled plane, or with a warning of a field, did no better than predicting no change, and those with a gap of over 6 eV were about 1.2 eV off. The work and the dipole are unchecked. About a fifth of the library was added after this comparison: most of its magnets, ordered alloys and semimetals, every crystal of over 24 atoms, and those with Pr, Nd or a noble gas.", "properties": {"valence offset": {"bar": "missed, with a mean error in a change of 0.92 eV, against a bar of 0.35 and 1.76 for predicting no change", "least_change_taken_as_resolved": "0.95 eV"}, "conduction offset": {"bar": "missed, with a mean error in a change of 0.70 eV, against a bar of 0.35 and 1.42 for predicting no change", "least_change_taken_as_resolved": "0.95 eV"}}}, "known_limit": "Where our DFT code holds a lanthanide's 4f shell in the core, it uses pslibrary's PAW files with an added f projector. That projector was set by agreement with VASP, so a repeat in VASP isn't wholly independent.", "warnings": ["The 4f electrons of Gd are held in the core, as for a trivalent atom, by pslibrary's PAW files with an added f projector that was set by agreement with VASP.", "Nothing tests how far the two crystals would react in time, or whether this interface could be grown. Other faces, endings or oxygen contents can give very different values."], "caution": "Some of these results are doubtful; see the notes after them.", "substrate": {"formula": "Gd3NbO7", "space_group": "Cmcm", "lattice_lengths_A": [7.429, 10.543, 7.512], "face": "(100)", "cells_in_the_ending": 1, "outer_planes_before_relaxing": "O, Gd₂O₃ at 0.7 Å, Gd₂Nb₂O₆ at 2.3 Å (the cut goes through a plane of Gd₂O₄, and leaves it partly filled, with O)", "on_the_relaxed_bare_face": "each element's outermost atom lies at a depth of 0.0 Å for O, 0.3 Å for Gd and 2.1 Å for Nb", "hse06_gap_eV": 4.26, "r2scan_rvv10_gap_without_spin_orbit_coupling_eV": 3.24, "spin_orbit_coupling_included": true, "bare_ionisation_energy_eV": 5.48, "bare_electron_affinity_eV": 1.22}, "film": {"formula": "Ca2Si", "space_group": "Pnma", "lattice_lengths_A": [7.59, 4.809, 8.998], "face": "(011)", "cells_in_the_ending": 1, "outer_planes_before_relaxing": "Ca₂, Ca₂Si₂ at 1.1 Å, Ca₂Si₂ at 2.5 Å", "on_the_relaxed_bare_face": "each element's outermost atom lies at a depth of 0.0 Å for Ca and 1.0 Å for Si", "note": "The lattice lengths are the unstrained crystal's, and the bare levels the strained film's.", "hse06_gap_eV": 0.68, "r2scan_rvv10_gap_without_spin_orbit_coupling_eV": 0.5, "spin_orbit_coupling_included": false, "bare_ionisation_energy_eV": 2.58, "bare_electron_affinity_eV": 1.91}, "fit": "1 cell of Ca₂Si(011) on 1 of Gd₃NbO₇(100), with [100] along [001], in 79.2 Å² and 182 atoms; the film is strained by +3.3% and −1.0% in the plane and −0.8% along its normal", "values": {"valence_offset_eV": 3.09, "conduction_offset_eV": -0.49, "work_of_separation_J_per_m2": 2.29, "shortest_distance_across_A": 2.1, "interface_dipole_eV": 0.2, "alignment": "straddling (type I), with the lower conduction edge in Ca₂Si and the higher valence edge in Ca₂Si"}, "standard_errors": {}, "definitions": {"valence_offset_eV": "The film's valence edge less the substrate's.", "conduction_offset_eV": "The film's conduction edge less the substrate's.", "work_of_separation_J_per_m2": "The energy to part the interface into two relaxed slabs, with the film still strained.", "shortest_distance_across_A": "The shortest distance between an atom of the substrate and one of the film.", "interface_dipole_eV": "How far joining raises the film's levels against the substrate's, from where a common vacuum level puts them."}, "search": ["the learned potential PET-MAD, with D3's dispersion, relaxed 40 placings of 3 pairs of endings, and has a work of separation of 2.40 J/m² for this one", "Gd₃NbO₇ ends, before relaxing and in one cell of its face, in O, Gd₂O₃ at 0.7 Å, Gd₂Nb₂O₆ at 2.3 Å (the cut goes through a plane of Gd₂O₄, and leaves it partly filled, with O)", "Ca₂Si ends, before relaxing and in one cell of its face, in Ca₂, Ca₂Si₂ at 1.1 Å, Ca₂Si₂ at 2.5 Å", "the potential has no spin, and was given Y in place of Gd"], "other_endings": ["in the same DFT with Gd₃NbO₇ ending in Gd₂O₄, Gd₂Nb₂O₆ at 1.7 Å (the cut goes through a plane of Gd₄O₄, and leaves it partly filled, with Gd₂O₄), which ranks 0.23 J/m² behind: valence offset +3.79 eV, conduction offset +0.20 eV, dipole +1.75 eV and work of separation 2.05 J/m², with a bare ionisation energy of 4.62 eV for Gd₃NbO₇ and Ca–O nearest across (its joined cell's furthest atom, of O, moved 0.63 Å; less sure, for a field in a slab)", "in the same DFT with Gd₃NbO₇ ending in Gd₂, O₄ at 0.5 Å, Gd₂Nb₂O₆ at 2.0 Å (the cut goes through a plane of Gd₄O₄, and leaves it partly filled, with Gd₂), which ranks 0.55 J/m² behind: valence offset +3.83 eV, conduction offset +0.25 eV, dipole +0.99 eV and work of separation 1.82 J/m², with a bare ionisation energy of 5.43 eV for Gd₃NbO₇ and Ca–O nearest across (its joined cell's furthest atom, of Ca, moved 3.69 Å; less sure, for a field in a slab, a rearranged joined cell and a rearranged bare slab)"], "bonding": "shortest distance across 2.10 Å (Ca–O, the film's atom first); contacts within 1.17 times their covalent radii and 0.7 Å of both atoms' shortest: Ca–O 12.6 per nm² at 2.10–2.65 Å, Si–Nb 1.3 per nm² at 2.81 Å, Si–Gd 6.3 per nm² at 3.21–3.48 Å, Ca–Gd 2.5 per nm² at 3.32–3.46 Å", "structure": {"cell_A": [[7.512, 0.0, 0.0], [0.0, 10.543, 0.0], [0.0, 0.0, 57.6]], "symbols": "O Gd Gd O O O Gd Gd Nb Nb O O O O O O O O O O Gd Gd Gd Gd O O O O Gd Gd Nb Nb O O O O O O O O O O Gd Gd Gd Gd O O O O Gd Gd Nb Nb O O O O O O O O O O Gd Gd Gd Gd O O O O Gd Gd Nb Nb O O O O O O O O O O Gd Gd Gd Gd O O O O Gd Gd Nb Nb O O O O O O O O O Gd Gd O Ca Ca Ca Ca Si Si Si Si Ca Ca Ca Ca Ca Ca Ca Ca Si Si Si Si Ca Ca Ca Ca Ca Ca Ca Ca Si Si Si Si Ca Ca Ca Ca Ca Ca Ca Ca Si Si Si Si Ca Ca Ca Ca Ca Ca Ca Ca Si Si Si Si Ca Ca Ca Ca Ca Ca Ca Ca Si Si Si Si Ca Ca Ca Ca", "substrate_atoms": 110, "positions_from_the_learned_potential_A": [[7.46, 9.86, 7.1], [6.6, 8.08, 7.34], [1.89, 3.35, 7.44], [0.63, 6.84, 8.18], [7.46, 4.15, 7.59], [3.68, 4.6, 7.42], [3.88, 10.47, 9.44], [0.15, 0.17, 9.06], [3.89, 5.19, 9.2], [0.01, 5.31, 9.1], [1.92, 1.73, 8.75], [5.42, 8.88, 8.87], [1.93, 4.58, 9.27], [5.64, 6.01, 8.93], [1.94, 9.5, 9.45], [5.67, 1.21, 9.29], [7.32, 3.94, 10.56], [4.11, 3.9, 10.49], [0.08, 6.52, 10.77], [3.49, 6.62, 10.41], [1.87, 2.82, 10.81], [5.64, 7.71, 10.77], [5.76, 2.41, 11.05], [1.73, 8.04, 10.98], [0.34, 1.33, 11.34], [3.48, 1.3, 11.31], [7.19, 9.27, 11.31], [4.11, 9.24, 11.37], [3.76, 5.27, 12.77], [0.0, 5.27, 12.77], [3.76, 0.0, 12.77], [0.0, 0.0, 12.77], [1.88, 6.7, 12.77], [5.63, 3.84, 12.77], [1.88, 9.85, 12.77], [5.63, 0.7, 12.77], [1.88, 3.91, 12.77], [5.63, 6.64, 12.77], [7.27, 9.24, 14.23], [3.99, 9.24, 14.23], [0.24, 1.3, 14.23], [3.52, 1.3, 14.23], [1.88, 8.1, 14.5], [5.63, 2.44, 14.5], [5.63, 7.72, 14.76], [1.88, 2.83, 14.76], [0.24, 6.58, 15.03], [3.52, 6.58, 15.03], [7.27, 3.97, 15.03], [3.99, 3.97, 15.03], [3.76, 0.0, 16.49], [0.0, 0.0, 16.49], [3.76, 5.27, 16.49], [0.0, 5.27, 16.49], [1.88, 1.43, 16.49], [5.63, 9.11, 16.49], [1.88, 4.57, 16.49], [5.63, 5.97, 16.49], [1.88, 9.18, 16.49], [5.63, 1.37, 16.49], [7.27, 3.97, 17.95], [3.99, 3.97, 17.95], [0.24, 6.58, 17.95], [3.52, 6.58, 17.95], [1.88, 2.83, 18.21], [5.63, 7.72, 18.21], [5.63, 2.44, 18.48], [1.88, 8.1, 18.48], [0.24, 1.3, 18.74], [3.52, 1.3, 18.74], [7.27, 9.24, 18.74], [3.99, 9.24, 18.74], [3.73, 5.28, 20.15], [0.01, 5.31, 19.92], [3.71, 10.51, 20.15], [7.48, 0.01, 20.16], [1.9, 6.7, 20.14], [5.8, 3.8, 20.25], [1.86, 9.79, 20.24], [5.62, 0.68, 20.21], [1.82, 3.88, 20.23], [5.58, 6.62, 20.14], [7.25, 9.18, 21.71], [4.05, 9.17, 21.58], [0.3, 1.33, 21.6], [3.5, 1.26, 21.69], [1.86, 7.99, 21.91], [5.64, 2.44, 21.95], [5.6, 7.64, 22.15], [1.93, 2.76, 22.21], [0.1, 6.23, 22.13], [3.51, 6.51, 22.34], [6.82, 3.65, 23.53], [3.96, 3.91, 22.34], [3.84, 10.45, 23.61], [0.06, 10.44, 23.66], [3.76, 5.19, 23.8], [0.07, 5.37, 23.82], [1.72, 1.42, 23.96], [5.44, 8.86, 24.09], [1.81, 4.63, 23.65], [5.57, 5.94, 23.86], [1.97, 9.15, 23.78], [5.76, 1.1, 23.65], [3.81, 3.76, 25.2], [0.18, 7.02, 24.76], [3.45, 6.5, 25.26], [2.32, 2.04, 25.88], [5.63, 7.4, 25.59], [3.92, 0.74, 25.64], [5.12, 3.62, 50.5], [2.48, 8.89, 50.5], [6.99, 6.55, 49.78], [0.62, 1.28, 49.78], [3.64, 1.14, 49.53], [3.97, 6.41, 49.53], [7.33, 3.87, 48.46], [0.28, 9.15, 48.46], [4.86, 9.11, 48.37], [2.75, 3.84, 48.36], [5.66, 1.82, 47.15], [1.96, 7.09, 47.15], [5.5, 5.73, 46.69], [2.11, 0.46, 46.7], [6.85, 8.99, 45.58], [0.76, 3.72, 45.58], [3.8, 3.49, 45.4], [3.81, 8.76, 45.4], [0.06, 6.34, 44.26], [0.04, 1.06, 44.26], [4.51, 0.84, 44.08], [3.1, 6.11, 44.08], [5.82, 4.04, 43.02], [1.79, 9.31, 43.02], [5.54, 8.13, 42.44], [2.07, 2.86, 42.44], [6.85, 0.79, 41.38], [0.76, 6.06, 41.38], [3.8, 5.83, 41.19], [3.81, 0.56, 41.19], [0.06, 8.68, 40.06], [0.04, 3.4, 40.05], [4.51, 3.18, 39.88], [3.1, 8.45, 39.88], [5.82, 6.38, 38.81], [1.79, 1.11, 38.81], [5.54, 10.47, 38.23], [2.07, 5.2, 38.23], [6.85, 3.13, 37.17], [0.76, 8.4, 37.17], [3.8, 8.17, 36.98], [3.81, 2.9, 36.99], [0.06, 0.48, 35.85], [0.04, 5.75, 35.85], [4.51, 5.52, 35.67], [3.1, 0.25, 35.67], [5.82, 8.72, 34.6], [1.79, 3.45, 34.6], [5.54, 2.27, 34.02], [2.07, 7.54, 34.02], [6.85, 5.47, 32.96], [0.76, 0.2, 32.96], [3.8, 10.52, 32.78], [3.81, 5.24, 32.78], [0.06, 2.82, 31.64], [0.04, 8.09, 31.64], [4.51, 7.87, 31.42], [3.06, 2.62, 31.51], [5.76, 0.54, 30.55], [1.83, 5.69, 30.3], [5.55, 4.59, 29.77], [2.07, 9.97, 29.71], [7.0, 7.8, 28.72], [0.56, 2.52, 28.71], [3.68, 2.43, 28.75], [3.93, 7.75, 28.54], [7.49, 5.02, 27.28], [0.18, 10.45, 27.15], [4.7, 10.46, 27.43], [3.26, 5.1, 27.06], [5.78, 2.53, 25.45], [1.86, 8.09, 25.81]], "relaxed_positions_A": [[7.46, 9.86, 7.1], [6.6, 8.08, 7.34], [1.89, 3.35, 7.44], [0.63, 6.84, 8.18], [7.46, 4.15, 7.59], [3.68, 4.6, 7.42], [3.88, 10.47, 9.44], [0.15, 0.17, 9.06], [3.89, 5.19, 9.2], [0.01, 5.31, 9.1], [1.92, 1.73, 8.75], [5.42, 8.88, 8.87], [1.93, 4.58, 9.27], [5.64, 6.01, 8.93], [1.94, 9.5, 9.45], [5.67, 1.21, 9.29], [7.32, 3.94, 10.56], [4.11, 3.9, 10.49], [0.08, 6.52, 10.77], [3.49, 6.62, 10.41], [1.87, 2.82, 10.81], [5.64, 7.71, 10.77], [5.76, 2.41, 11.05], [1.73, 8.04, 10.98], [0.34, 1.33, 11.34], [3.48, 1.3, 11.31], [7.19, 9.27, 11.31], [4.11, 9.24, 11.37], [3.76, 5.27, 12.77], [0.0, 5.27, 12.77], [3.76, 0.0, 12.77], [0.0, 0.0, 12.77], [1.88, 6.7, 12.77], [5.63, 3.84, 12.77], [1.88, 9.85, 12.77], [5.63, 0.7, 12.77], [1.88, 3.91, 12.77], [5.63, 6.64, 12.77], [7.27, 9.24, 14.23], [3.99, 9.24, 14.23], [0.24, 1.3, 14.23], [3.52, 1.3, 14.23], [1.88, 8.1, 14.5], [5.63, 2.44, 14.5], [5.63, 7.72, 14.76], [1.88, 2.83, 14.76], [0.24, 6.58, 15.03], [3.52, 6.58, 15.03], [7.27, 3.97, 15.03], [3.99, 3.97, 15.03], [3.76, 0.0, 16.49], [0.0, 0.0, 16.49], [3.76, 5.27, 16.49], [0.0, 5.27, 16.49], [1.88, 1.43, 16.49], [5.63, 9.11, 16.49], [1.88, 4.57, 16.49], [5.63, 5.97, 16.49], [1.88, 9.18, 16.49], [5.63, 1.37, 16.49], [7.27, 3.97, 17.95], [3.99, 3.97, 17.95], [0.24, 6.58, 17.95], [3.52, 6.58, 17.95], [1.88, 2.83, 18.21], [5.63, 7.72, 18.21], [5.63, 2.44, 18.48], [1.88, 8.1, 18.48], [0.24, 1.3, 18.74], [3.52, 1.3, 18.74], [7.27, 9.24, 18.74], [3.99, 9.24, 18.74], [3.75, 5.26, 20.25], [0.01, 5.33, 20.01], [3.76, 10.5, 20.21], [7.54, -0.0, 20.19], [1.92, 6.7, 20.18], [5.76, 3.84, 20.25], [1.87, 9.8, 20.25], [5.64, 0.68, 20.21], [1.81, 3.87, 20.26], [5.59, 6.65, 20.18], [7.25, 9.19, 21.74], [4.12, 9.2, 21.59], [0.27, 1.32, 21.6], [3.47, 1.29, 21.69], [1.74, 7.83, 22.07], [5.63, 2.42, 21.95], [5.67, 7.59, 22.25], [1.83, 2.82, 22.29], [0.09, 6.17, 22.18], [3.57, 6.5, 22.37], [6.94, 3.65, 23.45], [3.94, 3.9, 22.38], [3.79, 10.5, 23.64], [0.01, 10.36, 23.76], [3.76, 5.18, 23.85], [0.06, 5.33, 24.1], [1.72, 1.38, 24.0], [5.4, 8.93, 24.15], [1.84, 4.72, 23.73], [5.58, 5.88, 23.96], [2.02, 9.15, 23.86], [5.77, 1.15, 23.73], [3.83, 3.79, 25.26], [0.14, 7.29, 24.48], [3.46, 6.53, 25.3], [2.28, 2.08, 25.94], [5.61, 7.43, 25.65], [3.95, 0.83, 25.71], [5.17, 3.76, 50.52], [2.54, 9.03, 50.52], [7.04, 6.69, 49.8], [0.68, 1.43, 49.8], [3.69, 1.28, 49.56], [4.02, 6.55, 49.56], [7.38, 4.02, 48.48], [0.33, 9.29, 48.48], [4.91, 9.26, 48.4], [2.8, 3.99, 48.39], [5.71, 1.96, 47.18], [2.01, 7.23, 47.18], [5.56, 5.88, 46.72], [2.16, 0.6, 46.72], [6.9, 9.13, 45.61], [0.81, 3.86, 45.61], [3.85, 3.63, 45.42], [3.86, 8.9, 45.43], [0.11, 6.48, 44.29], [0.09, 1.21, 44.29], [4.56, 0.98, 44.11], [3.15, 6.25, 44.11], [5.87, 4.18, 43.04], [1.84, 9.45, 43.04], [5.59, 8.27, 42.46], [2.12, 3.0, 42.47], [6.9, 0.93, 41.4], [0.81, 6.2, 41.4], [3.85, 5.98, 41.22], [3.86, 0.7, 41.22], [0.11, 8.82, 40.08], [0.09, 3.55, 40.08], [4.56, 3.32, 39.9], [3.15, 8.59, 39.9], [5.87, 6.53, 38.83], [1.84, 1.25, 38.83], [5.59, 10.62, 38.26], [2.12, 5.34, 38.26], [6.9, 3.27, 37.19], [0.81, 8.54, 37.19], [3.85, 8.32, 37.01], [3.86, 3.04, 37.01], [0.11, 0.62, 35.87], [0.09, 5.89, 35.87], [4.56, 5.67, 35.69], [3.15, 0.39, 35.69], [5.87, 8.87, 34.63], [1.84, 3.6, 34.63], [5.59, 2.41, 34.05], [2.12, 7.68, 34.05], [6.9, 5.62, 32.98], [0.81, 0.34, 32.98], [3.85, 10.66, 32.8], [3.86, 5.39, 32.8], [0.11, 2.96, 31.67], [0.09, 8.23, 31.66], [4.57, 8.03, 31.47], [3.1, 2.74, 31.55], [5.81, 0.71, 30.55], [1.95, 5.87, 30.43], [5.51, 4.75, 29.81], [2.12, 10.07, 29.73], [7.05, 7.94, 28.75], [0.56, 2.65, 28.72], [3.73, 2.54, 28.77], [3.98, 7.73, 28.58], [7.55, 5.07, 26.9], [0.19, 10.52, 27.23], [4.7, 10.48, 27.46], [3.24, 5.13, 27.08], [5.74, 2.52, 25.52], [1.82, 8.05, 25.81]], "largest_force_eV_per_A": 0.068}, "notes_on_the_results": {"warnings": ["Gd₃NbO₇'s bare levels, and so the dipole, are those of its partly filled plane, and may be far from a real surface's. So may the line-up, where the crystals hardly bond."]}, "run_times": ["structure search with the learned potential PET-MAD and D3 (182 atoms): 780 s on 16 vCPUs (AMD EPYC).", "r²SCAN+rVV10 potentials and edges of a bulk crystal in our DFT code (22 atoms): 8 s on 16 vCPUs (AMD EPYC).", "HSE06 band edges of a bulk crystal in our DFT code (22 atoms): 48 s on 60 vCPUs (AMD EPYC).", "r²SCAN+rVV10 potentials and edges of a bulk crystal in our DFT code (12 atoms): 7 s on 16 vCPUs (AMD EPYC).", "HSE06 band edges of a bulk crystal in our DFT code (12 atoms): 19 s on 16 vCPUs (Intel Xeon).", "r²SCAN+rVV10 relaxation of a slab in our DFT code, 11 runs (110 to 182 atoms): 654 to 9,445 s each on 16 vCPUs (Intel Xeon).", "r²SCAN+rVV10 single point of a slab in our DFT code, 6 runs (110 to 182 atoms): 125 to 4,553 s each on 16 vCPUs (AMD EPYC, Intel Xeon).", "r²SCAN+rVV10 relaxation of a slab in our DFT code (72 atoms): 128 s on 16 vCPUs (Intel Xeon).", "r²SCAN+rVV10 single point of a slab in our DFT code (72 atoms): 56 s on 16 vCPUs (Intel Xeon)."]}